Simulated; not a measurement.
{"material": "P6₃/mmc Pt₂Si₃(10-10) on Pca2₁ CoAsS(010)", "family": "metals on semiconductors and insulators", "design": {"substrate": "CoAsS", "film": "Pt2Si3", "fit": 1}, "method": "One abrupt interface between two stoichiometric slabs in vacuum, at 0 K, with the film strained to the substrate. Indices are on the axes of each space group's standard setting. Each crystal was relaxed beforehand in r²SCAN+rVV10 in VASP. The learned potential PET-MAD ranked its faces and endings, and with D3 chose the arrangement, and but for magnetic metals and some other magnets set the film's thinning and inner displacements and each slab's far face, which DFT holds as they are. r²SCAN+rVV10 in our DFT code (PAW, 480 eV, dipole correction) relaxed up to 6 Å on each side of the interface, and the same atoms of each slab alone, for up to three pairs of endings. The values are those of the pair with the highest work of separation less the cost of its two cuts, which is the potential's less what the bare slabs gain in DFT. Band edges are those of the unstrained bulk crystals in HSE06, plus any spin–orbit shift from r²SCAN in VASP, lined up by the atoms' potentials in each slab's middle, and followed to the interface along any field there.", "check_against_measurements": {"summary": "The barriers were compared with published measurements on 249 pairs, whatever face was measured and with a pair's two barriers related by its measured gap, and were 0.45 eV off for electrons and 0.53 for holes (root mean square), with the largest misses on wide gaps. Their differences between two substrates under one metal beat predicting none, though for electrons only narrowly without the gaps of over 5 eV, but those between two metals on one substrate didn't: they were 0.44 eV off against 0.38, though 70% of those measured at 0.2 eV or more had the right sign. The works were compared with those of 62 pairs, mostly from liquid drops on ceramics or glass and then raised by 28% (the median by which the solid metals' calculated surface energies exceed their liquids' measured surface tensions), and were 0.76 J/m² too high on average, most of all on nitrides, SiC and diamond, and their differences were worse than predicting none (1.04 against 0.54 J/m²). The dipole is unchecked. Where two metals' barriers were calculated to differ by 0.65 eV or more, the measured difference was typically a third of that, so a ranking of metals is the calculation's, and may not hold in real contacts. The 25 electron barriers that were calculated at 0.6 eV or less, with 1.5 eV or more for holes, were 0.5 eV too low on average. About a fifth of the library was added after this comparison: most of its magnets, ordered alloys and semimetals, every crystal of over 24 atoms, and those with Pr, Nd or a noble gas. Eleven electron barriers with those metals, seven of them Cr's, were then 0.77 eV off, or 0.43 without Cr on BN, which was 2.2 eV too low. Three more were stopped unfinished.", "properties": {"electron barrier": {"bar": "missed, with an error in a change of substrate of 0.63 eV, against a bar of 0.40 and 1.31 for predicting no change", "least_change_taken_as_resolved": "0.65 eV"}, "hole barrier": {"bar": "missed, with an error in a change of substrate of 0.80 eV, against a bar of 0.40 and 1.71 for predicting no change", "least_change_taken_as_resolved": "0.8 eV"}}, "failed": {"a barrier's change between two metals on one substrate": "an error of 0.44 eV, against a bar of 0.40 and 0.38 for predicting no change", "work of separation": "an error in a change of 1.04 J/m², against a bar of 0.45 and 0.54 for predicting no change"}}, "known_limit": "Against measurements of liquid metals on crystals with a gap, this method's works of separation did worse than predicting no change. They are those of ideal, clean faces, and can be many times the measured ones, above all on diamond, SiC and nitrides.", "warnings": ["Nothing tests how far the two crystals would react in time, or whether this interface could be grown. Other faces, endings or oxygen contents can give very different values."], "substrate": {"formula": "CoAsS", "space_group": "Pca2_1", "lattice_lengths_A": [5.544, 5.55, 5.539], "face": "(010)", "cells_in_the_ending": 1, "outer_planes_before_relaxing": "S₂, Co₂ at 0.6 Å, As₂ at 1.3 Å, As₂ at 2.8 Å", "on_the_relaxed_bare_face": "each element's outermost atom lies at a depth of 0.0 Å for S, 0.7 Å for Co and 1.2 Å for As", "hse06_gap_eV": 1.78, "r2scan_rvv10_gap_without_spin_orbit_coupling_eV": 1.12, "spin_orbit_coupling_included": true, "bare_ionisation_energy_eV": 6.12, "bare_electron_affinity_eV": 4.33}, "film": {"formula": "Pt2Si3", "space_group": "P6_3/mmc", "lattice_lengths_A": [3.903, 3.903, 12.003], "face": "(10-10)", "cells_in_the_ending": 1, "outer_planes_before_relaxing": "Si, Pt₂Si₂ at 1.1 Å, Pt₂Si₂ at 2.3 Å (the cut goes through a plane of Si₂, and leaves it partly filled, with Si)", "on_the_relaxed_bare_face": "each element's outermost atom lies at a depth of 0.0 Å for Si and 0.8 Å for Pt", "note": "The lattice lengths are the unstrained crystal's, and the bare levels the strained film's.", "bare_work_function_eV": 4.95}, "fit": "2 cells of Pt₂Si₃(10-10) on 3 of CoAsS(010), with [1-210] along [101], in 92.1 Å² and 224 atoms; the film is strained by +0.4% and −2.1% in the plane and +0.9% along its normal", "values": {"electron_barrier_eV": 0.63, "hole_barrier_eV": 1.16, "work_of_separation_J_per_m2": 1.38, "shortest_distance_across_A": 2.26, "interface_dipole_eV": -0.01}, "standard_errors": {}, "definitions": {"electron_barrier_eV": "The substrate's conduction edge less the Fermi level.", "hole_barrier_eV": "The Fermi level less the substrate's valence edge.", "work_of_separation_J_per_m2": "The energy to part the interface into two relaxed slabs, with the film still strained.", "shortest_distance_across_A": "The shortest distance between an atom of the substrate and one of the film.", "interface_dipole_eV": "How far joining raises the film's levels against the substrate's, from where a common vacuum level puts them."}, "search": ["the learned potential PET-MAD, with D3's dispersion, relaxed 32 placings, and has a work of separation of 1.44 J/m² for this one", "CoAsS ends, before relaxing and in one cell of its face, in S₂, Co₂ at 0.6 Å, As₂ at 1.3 Å, As₂ at 2.8 Å", "Pt₂Si₃ ends, before relaxing and in one cell of its face, in Si, Pt₂Si₂ at 1.1 Å, Pt₂Si₂ at 2.3 Å (the cut goes through a plane of Si₂, and leaves it partly filled, with Si)"], "other_endings": [], "bonding": "shortest distance across 2.26 Å (Si–S, the film's atom first); contacts within 1.17 times their covalent radii and 0.7 Å of both atoms' shortest: Si–S 2.2 per nm² at 2.26–2.27 Å, Pt–S 3.3 per nm² at 2.31–2.40 Å, Si–Co 4.3 per nm² at 2.34–2.41 Å, Pt–Co 2.2 per nm² at 2.76–3.05 Å", "structure": {"cell_A": [[5.539, 5.544, 0.0], [-11.077, 5.544, 0.0], [0.0, 0.0, 48.0]], "symbols": "S S Co Co As As As As Co Co S S S S Co Co As As As As Co Co S S S S Co Co As As As As Co Co S S S S Co Co As As As As Co Co S S S S Co Co As As As As Co Co S S S S Co Co As As As As Co Co S S S S Co Co As As As As Co Co S S S S Co Co As As As As Co Co S S S S Co Co As As As As Co Co S S S S Co Co As As As As Co Co S S S S Co Co As As As As Co Co S S S S Co Co As As As As Co Co S S Si Pt Pt Si Si Pt Pt Si Si Si Si Pt Pt Si Si Pt Pt Si Si Si Si Pt Pt Si Si Pt Pt Si Si Si Si Pt Pt Si Si Pt Pt Si Si Si Si Pt Pt Si Si Pt Pt Si Si Si Si Pt Pt Si Si Pt Pt Si Si Si Si Pt Pt Si Si Pt Pt Si Si Si Si Pt Pt Si Si Pt Pt Si Si Si", "substrate_atoms": 144, "positions_from_the_learned_potential_A": [[-7.56, 4.84, 6.64], [-4.8, 9.02, 6.64], [-5.57, 10.98, 7.32], [-2.8, 8.42, 7.32], [-3.44, 6.22, 7.83], [-0.67, 7.64, 7.83], [-6.21, 4.87, 9.39], [-3.44, 8.99, 9.39], [-2.77, 5.59, 10.09], [-5.54, 8.27, 10.09], [-4.86, 6.21, 10.68], [-2.09, 7.65, 10.69], [-7.64, 4.89, 12.14], [-4.87, 8.97, 12.14], [-5.54, 11.06, 12.75], [-2.77, 8.34, 12.75], [-3.42, 6.21, 13.46], [-0.65, 7.65, 13.46], [-6.19, 4.88, 14.91], [-3.42, 8.98, 14.91], [-2.77, 5.57, 15.63], [-5.54, 8.29, 15.63], [-4.87, 6.2, 16.24], [-2.1, 7.66, 16.24], [-7.64, 4.89, 17.69], [-4.87, 8.97, 17.69], [-5.54, 11.06, 18.3], [-2.77, 8.34, 18.3], [-3.42, 6.21, 19.01], [-0.65, 7.65, 19.01], [-6.19, 4.88, 20.46], [-3.42, 8.98, 20.46], [-2.77, 5.57, 21.18], [-5.54, 8.29, 21.18], [-4.87, 6.2, 21.79], [-2.1, 7.66, 21.79], [-7.64, 4.89, 23.22], [-4.86, 8.99, 23.23], [-5.55, 11.05, 23.87], [-2.77, 8.35, 23.84], [-3.4, 6.2, 24.52], [-0.65, 7.63, 24.51], [-6.18, 4.81, 25.98], [-3.4, 9.03, 26.06], [-2.76, 5.53, 26.73], [-5.51, 8.29, 26.68], [-4.75, 6.22, 27.13], [-2.01, 7.56, 27.22], [3.51, 4.84, 6.64], [0.74, 3.47, 6.64], [-0.03, 5.44, 7.32], [2.74, 2.87, 7.32], [-8.97, 6.22, 7.83], [-6.21, 7.64, 7.83], [-6.21, 10.41, 9.39], [2.1, 3.44, 9.39], [-8.31, 5.59, 10.09], [-0.01, 2.73, 10.09], [-10.4, 6.21, 10.68], [-7.63, 7.65, 10.69], [3.44, 4.89, 12.14], [0.67, 3.43, 12.14], [0.0, 5.52, 12.75], [2.77, 2.8, 12.75], [-8.96, 6.21, 13.46], [-6.19, 7.65, 13.46], [-6.19, 10.42, 14.91], [2.12, 3.44, 14.91], [-8.3, 5.57, 15.63], [0.0, 2.74, 15.63], [-10.41, 6.2, 16.24], [-7.64, 7.66, 16.24], [3.44, 4.89, 17.69], [0.67, 3.43, 17.69], [0.0, 5.52, 18.3], [2.77, 2.8, 18.3], [-8.96, 6.21, 19.01], [-6.19, 7.65, 19.01], [-6.19, 10.42, 20.46], [2.12, 3.44, 20.46], [-8.3, 5.57, 21.18], [0.0, 2.74, 21.18], [-10.41, 6.2, 21.79], [-7.64, 7.66, 21.79], [3.44, 4.89, 23.25], [0.67, 3.43, 23.24], [0.0, 5.49, 23.87], [2.76, 2.83, 23.82], [-8.97, 6.22, 24.52], [-6.18, 7.67, 24.48], [4.87, 4.87, 26.12], [2.06, 3.48, 26.03], [-8.23, 5.59, 26.68], [-0.02, 2.68, 26.68], [-10.29, 6.28, 27.34], [-7.55, 7.57, 27.03], [-2.03, 4.84, 6.64], [-4.8, 3.47, 6.64], [-5.57, 5.44, 7.32], [-2.8, 2.87, 7.32], [2.1, 6.22, 7.83], [-0.67, 2.1, 7.83], [-0.67, 4.87, 9.39], [-3.44, 3.44, 9.39], [2.76, 5.59, 10.09], [-0.01, 8.27, 10.09], [0.68, 6.21, 10.68], [-2.09, 2.11, 10.69], [-2.1, 4.89, 12.14], [-4.87, 3.43, 12.14], [-5.54, 5.52, 12.75], [-2.77, 2.8, 12.75], [2.12, 6.21, 13.46], [-0.65, 2.11, 13.46], [-0.65, 4.88, 14.91], [-3.42, 3.44, 14.91], [2.77, 5.57, 15.63], [0.0, 8.29, 15.63], [0.67, 6.2, 16.24], [-2.1, 2.12, 16.24], [-2.1, 4.89, 17.69], [-4.87, 3.43, 17.69], [-5.54, 5.52, 18.3], [-2.77, 2.8, 18.3], [2.12, 6.21, 19.01], [-0.65, 2.11, 19.01], [-0.65, 4.88, 20.46], [-3.42, 3.44, 20.46], [2.77, 5.57, 21.18], [0.0, 8.29, 21.18], [0.67, 6.2, 21.79], [-2.1, 2.12, 21.79], [-2.08, 4.88, 23.24], [-4.86, 3.43, 23.23], [-5.54, 5.51, 23.82], [-2.77, 2.81, 23.86], [2.12, 6.21, 24.58], [-0.67, 2.1, 24.55], [-0.68, 4.8, 26.11], [-3.41, 3.39, 26.11], [2.75, 5.56, 26.82], [-0.04, 8.23, 26.64], [0.75, 6.29, 27.3], [-2.02, 2.05, 27.42], [0.35, 3.81, 41.36], [2.68, 4.24, 40.63], [0.78, 6.15, 40.64], [-0.89, 7.82, 40.58], [-9.49, 5.35, 40.57], [-7.52, 6.15, 39.49], [-5.63, 4.25, 39.5], [-3.95, 2.57, 39.51], [4.64, 5.06, 39.5], [1.74, 5.21, 38.36], [-2.42, 9.36, 38.44], [1.28, 2.86, 37.25], [-0.58, 4.78, 37.26], [-2.3, 6.45, 37.25], [-5.31, 9.51, 37.25], [-8.89, 4.78, 36.12], [-1.49, 8.4, 36.13], [0.23, 6.74, 36.12], [3.25, 3.67, 36.12], [0.35, 3.82, 35.0], [-3.81, 7.98, 34.98], [2.56, 4.15, 33.9], [0.93, 6.29, 33.74], [-0.81, 7.88, 33.9], [-9.53, 5.3, 33.86], [-7.57, 6.12, 32.71], [-5.54, 4.29, 32.77], [-3.75, 2.66, 32.5], [4.49, 5.05, 32.85], [1.74, 5.21, 31.58], [-2.0, 9.03, 31.66], [1.34, 3.07, 30.37], [-0.68, 4.97, 30.44], [-2.49, 6.61, 30.49], [-5.8, 9.64, 30.67], [-9.05, 4.64, 30.21], [-1.36, 8.43, 29.36], [0.46, 6.88, 29.44], [2.86, 4.63, 28.95], [-7.17, 5.26, 28.71], [3.12, 6.58, 41.36], [-0.09, 1.47, 40.63], [-1.99, 3.38, 40.64], [-3.66, 5.05, 40.58], [-6.72, 8.12, 40.57], [-4.75, 8.93, 39.49], [-2.86, 7.02, 39.5], [-1.18, 5.34, 39.51], [1.87, 2.29, 39.5], [-1.03, 2.43, 38.36], [-5.19, 6.59, 38.44], [4.05, 5.64, 37.25], [-3.35, 2.01, 37.26], [-5.06, 3.68, 37.25], [-8.08, 6.73, 37.25], [-6.12, 7.55, 36.12], [-4.26, 5.63, 36.13], [-2.54, 3.96, 36.12], [0.48, 0.9, 36.12], [3.12, 6.59, 35.0], [-6.57, 5.21, 34.98], [-0.16, 1.44, 33.85], [-1.86, 3.48, 33.83], [-3.6, 5.08, 33.9], [-6.8, 8.05, 33.89], [-4.89, 8.88, 32.74], [-2.84, 7.08, 32.84], [-1.1, 5.45, 32.74], [1.76, 2.28, 32.67], [-0.96, 2.72, 31.51], [-5.14, 6.56, 31.83], [3.91, 6.03, 30.7], [-3.12, 2.66, 30.08], [-5.05, 3.99, 30.38], [-8.13, 6.87, 30.54], [-6.84, 8.24, 29.15], [-4.84, 6.2, 29.51], [-2.63, 4.71, 28.89], [0.48, 0.94, 29.57], [-4.51, 8.54, 28.77]], "relaxed_positions_A": [[-7.56, 4.84, 6.64], [-4.8, 9.02, 6.64], [-5.57, 10.98, 7.32], [-2.8, 8.42, 7.32], [-3.44, 6.22, 7.83], [-0.67, 7.64, 7.83], [-6.21, 4.87, 9.39], [-3.44, 8.99, 9.39], [-2.77, 5.59, 10.09], [-5.54, 8.27, 10.09], [-4.86, 6.21, 10.68], [-2.09, 7.65, 10.69], [-7.64, 4.89, 12.14], [-4.87, 8.97, 12.14], [-5.54, 11.06, 12.75], [-2.77, 8.34, 12.75], [-3.42, 6.21, 13.46], [-0.65, 7.65, 13.46], [-6.19, 4.88, 14.91], [-3.42, 8.98, 14.91], [-2.77, 5.57, 15.63], [-5.54, 8.29, 15.63], [-4.87, 6.2, 16.24], [-2.1, 7.66, 16.24], [-7.64, 4.89, 17.69], [-4.87, 8.97, 17.69], [-5.54, 11.06, 18.3], [-2.77, 8.34, 18.3], [-3.42, 6.21, 19.01], [-0.65, 7.65, 19.01], [-6.19, 4.88, 20.46], [-3.42, 8.98, 20.46], [-2.77, 5.57, 21.18], [-5.54, 8.29, 21.18], [-4.87, 6.2, 21.79], [-2.1, 7.66, 21.79], [-7.64, 4.89, 23.22], [-4.85, 8.99, 23.22], [-5.54, 11.06, 23.88], [-2.76, 8.35, 23.83], [-3.39, 6.19, 24.53], [-0.64, 7.63, 24.51], [-6.16, 4.8, 25.97], [-3.37, 9.02, 26.03], [-2.75, 5.52, 26.72], [-5.47, 8.26, 26.68], [-4.74, 6.2, 27.12], [-2.0, 7.54, 27.19], [3.51, 4.84, 6.64], [0.74, 3.47, 6.64], [-0.03, 5.44, 7.32], [2.74, 2.87, 7.32], [-8.97, 6.22, 7.83], [-6.21, 7.64, 7.83], [-6.21, 10.41, 9.39], [2.1, 3.44, 9.39], [-8.31, 5.59, 10.09], [-0.01, 2.73, 10.09], [-10.4, 6.21, 10.68], [-7.63, 7.65, 10.69], [3.44, 4.89, 12.14], [0.67, 3.43, 12.14], [0.0, 5.52, 12.75], [2.77, 2.8, 12.75], [-8.96, 6.21, 13.46], [-6.19, 7.65, 13.46], [-6.19, 10.42, 14.91], [2.12, 3.44, 14.91], [-8.3, 5.57, 15.63], [0.0, 2.74, 15.63], [-10.41, 6.2, 16.24], [-7.64, 7.66, 16.24], [3.44, 4.89, 17.69], [0.67, 3.43, 17.69], [0.0, 5.52, 18.3], [2.77, 2.8, 18.3], [-8.96, 6.21, 19.01], [-6.19, 7.65, 19.01], [-6.19, 10.42, 20.46], [2.12, 3.44, 20.46], [-8.3, 5.57, 21.18], [0.0, 2.74, 21.18], [-10.41, 6.2, 21.79], [-7.64, 7.66, 21.79], [3.44, 4.89, 23.25], [0.67, 3.42, 23.24], [0.01, 5.5, 23.87], [2.77, 2.82, 23.84], [-8.96, 6.22, 24.53], [-6.17, 7.66, 24.5], [4.89, 4.86, 26.14], [2.09, 3.48, 26.05], [-8.19, 5.59, 26.66], [0.0, 2.69, 26.69], [-10.27, 6.28, 27.34], [-7.52, 7.56, 27.06], [-2.03, 4.84, 6.64], [-4.8, 3.47, 6.64], [-5.57, 5.44, 7.32], [-2.8, 2.87, 7.32], [2.1, 6.22, 7.83], [-0.67, 2.1, 7.83], [-0.67, 4.87, 9.39], [-3.44, 3.44, 9.39], [2.76, 5.59, 10.09], [-0.01, 8.27, 10.09], [0.68, 6.21, 10.68], [-2.09, 2.11, 10.69], [-2.1, 4.89, 12.14], [-4.87, 3.43, 12.14], [-5.54, 5.52, 12.75], [-2.77, 2.8, 12.75], [2.12, 6.21, 13.46], [-0.65, 2.11, 13.46], [-0.65, 4.88, 14.91], [-3.42, 3.44, 14.91], [2.77, 5.57, 15.63], [0.0, 8.29, 15.63], [0.67, 6.2, 16.24], [-2.1, 2.12, 16.24], [-2.1, 4.89, 17.69], [-4.87, 3.43, 17.69], [-5.54, 5.52, 18.3], [-2.77, 2.8, 18.3], [2.12, 6.21, 19.01], [-0.65, 2.11, 19.01], [-0.65, 4.88, 20.46], [-3.42, 3.44, 20.46], [2.77, 5.57, 21.18], [0.0, 8.29, 21.18], [0.67, 6.2, 21.79], [-2.1, 2.12, 21.79], [-2.08, 4.87, 23.23], [-4.85, 3.43, 23.23], [-5.52, 5.51, 23.82], [-2.76, 2.79, 23.87], [2.13, 6.2, 24.59], [-0.66, 2.09, 24.57], [-0.66, 4.81, 26.11], [-3.39, 3.38, 26.11], [2.77, 5.55, 26.83], [-0.02, 8.23, 26.63], [0.76, 6.29, 27.31], [-2.0, 2.03, 27.4], [0.34, 3.81, 41.41], [2.68, 4.25, 40.68], [0.78, 6.15, 40.69], [-0.89, 7.82, 40.63], [-9.49, 5.35, 40.62], [-7.52, 6.15, 39.54], [-5.64, 4.25, 39.55], [-3.95, 2.57, 39.56], [4.63, 5.06, 39.55], [1.74, 5.21, 38.41], [-2.42, 9.36, 38.49], [1.28, 2.86, 37.3], [-0.58, 4.78, 37.31], [-2.3, 6.45, 37.3], [-5.31, 9.51, 37.3], [-8.89, 4.78, 36.17], [-1.49, 8.4, 36.18], [0.22, 6.74, 36.17], [3.25, 3.67, 36.17], [0.35, 3.82, 35.05], [-3.81, 7.98, 35.03], [2.57, 4.18, 33.97], [0.89, 6.27, 33.75], [-0.82, 7.86, 33.94], [-9.54, 5.31, 33.9], [-7.58, 6.15, 32.73], [-5.57, 4.29, 32.79], [-3.81, 2.68, 32.56], [4.51, 5.06, 32.87], [1.87, 5.19, 31.7], [-2.05, 9.05, 31.66], [1.23, 3.18, 30.5], [-0.84, 4.94, 30.36], [-2.55, 6.62, 30.5], [-5.73, 9.68, 30.67], [-8.99, 4.77, 30.18], [-1.42, 8.44, 29.33], [0.36, 6.83, 29.46], [2.9, 4.58, 29.0], [-7.12, 5.3, 28.72], [3.11, 6.58, 41.41], [-0.09, 1.47, 40.68], [-1.99, 3.38, 40.69], [-3.66, 5.05, 40.63], [-6.72, 8.12, 40.62], [-4.76, 8.93, 39.54], [-2.87, 7.02, 39.55], [-1.18, 5.34, 39.56], [1.87, 2.29, 39.55], [-1.03, 2.43, 38.41], [-5.19, 6.59, 38.49], [4.05, 5.64, 37.3], [-3.35, 2.01, 37.31], [-5.07, 3.68, 37.3], [-8.08, 6.73, 37.3], [-6.12, 7.55, 36.17], [-4.26, 5.63, 36.18], [-2.55, 3.96, 36.17], [0.48, 0.9, 36.17], [3.12, 6.59, 35.05], [-6.58, 5.21, 35.03], [-0.16, 1.45, 33.91], [-1.88, 3.47, 33.86], [-3.62, 5.08, 33.94], [-6.81, 8.06, 33.93], [-4.9, 8.88, 32.79], [-2.86, 7.09, 32.87], [-1.15, 5.44, 32.71], [1.76, 2.31, 32.71], [-1.05, 2.75, 31.54], [-5.18, 6.58, 31.84], [3.93, 6.02, 30.74], [-3.21, 2.57, 30.13], [-5.1, 3.96, 30.37], [-8.18, 7.02, 30.56], [-6.74, 8.22, 29.13], [-4.82, 6.18, 29.52], [-2.78, 4.65, 28.93], [0.47, 1.03, 29.57], [-4.4, 8.56, 28.82]], "largest_force_eV_per_A": 0.05}, "run_times": ["structure search with the learned potential PET-MAD and D3 (224 atoms): 408 s on 16 vCPUs (AMD EPYC).", "r²SCAN+rVV10 potentials and edges of a bulk crystal in our DFT code (12 atoms): 11 s on 16 vCPUs (Intel Xeon).", "HSE06 band edges of a bulk crystal in our DFT code (12 atoms): 16 s on 16 vCPUs (AMD EPYC).", "r²SCAN+rVV10 relaxation of a slab in our DFT code, 3 runs (80 to 224 atoms): 56 to 963 s each on 16 vCPUs (AMD EPYC, Intel Xeon).", "r²SCAN+rVV10 single point of a slab in our DFT code (224 atoms): 371 s on 60 vCPUs (AMD EPYC).", "r²SCAN+rVV10 single point of a slab in our DFT code, 2 runs (80 to 144 atoms): 66 to 907 s each on 16 vCPUs (AMD EPYC, Intel Xeon)."]}